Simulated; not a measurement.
{"formula": "La6FeCl11", "space_group": "C2/m", "property": "orbital make-up of the electronic states", "method": {"name": "r²SCAN+rVV10, with Löwdin's projections of the states", "program": "our DFT code", "known_error": "In our tests on 61 crystals, our DFT code and VASP agreed within 0.05 eV on a centre and 1 point on a share nine times in ten, but another choice of orbitals often changes a share by 10 to 60% of itself, and typically moves a centre by 0.1 eV, or by 0.3 for an early metal's d and 0.7 for a metal's p."}, "notes": ["Our DFT code projects the states on free atoms' orbitals, made orthogonal by Löwdin's method, and our own script averages over energy, so counts and shares are approximate.", "The remaining notes are on the crystal's structure and ground state.", "Without a U, the gap in r²SCAN+rVV10 of a compound with moments on an open d shell can be several times too narrow.", "r²SCAN+rVV10 can choose the wrong magnetic order, or give one to a crystal that really has none."], "structure": {"cell": {"a": 10.4, "b": 12.881, "c": 7.407, "beta": 95.76}, "sites": [["La", "4i", 0.1825, 0, 0.2252], ["La", "8j", 0.1418, 0.1541, 0.7685], ["Fe", "2a", 0, 0, 0], ["Cl", "2c", 0, 0, 0.5], ["Cl", "4i", 0.3118, 0, 0.6291], ["Cl", "8j", 0.1223, 0.2187, 0.3598], ["Cl", "8j", 0.1499, 0.3564, 0.9408]], "relaxed_in": "r²SCAN+rVV10", "starting_structure": "a guess, made by putting other elements into another crystal's structure, and relaxing or resizing it with learned potentials"}, "values": {"filled_shells": null, "shares_of_the_band_edges_percent": null}, "ground_state": {"method": "r²SCAN+rVV10", "program": "our DFT code", "energy_above_hull_meV_per_atom": 0, "magnetic_order": "antiferromagnetic"}, "notes_on_the_results": {"notes": ["A run for this analysis departs from the ground state's: a moment differs by 0.75 μB and the gap between the same k-points is 0.59 eV in place of 0.40. So one of the two isn't converged, or they are in different states. For that reason its figures, which follow, don't count as the crystal's values. Filled states per atom, of the shells that this analysis covers, with their centre, and in brackets their mean energies around the 10% and the 90% mark: La 5d, 1.8 electrons at −3.13 eV (−7.01 to −0.15); La 4f, 0.2 electrons at −2.80 eV (−5.71 to −0.24); Fe 3d, 6.7 electrons at −1.63 eV (−2.37 to −0.77); Cl 3p, 5.4 electrons at −5.25 eV (−6.50 to −4.34). Energies are from the valence-band top, and states are counted down to −12 eV, or −17 for La 5d and Cl 3p. A shell may have gaps between its marks, and a little weight in a distant band can pull either one far out. The d shell of La is wide enough to take in part of its neighbours' states, so its count can be too high. The f shell of La is empty in the free atom, so what is counted in it is mixed in from other states, and depends much on the projection.", "A run for this analysis departs from the ground state's: a moment differs by 0.75 μB and the gap between the same k-points is 0.59 eV in place of 0.40. So one of the two isn't converged, or they are in different states. For that reason its figures, which follow, don't count as the crystal's values. States within 0.3 eV of the valence-band top: 75% La 5d, 6% La 4f, 4% Cl 3p and 15% in other orbitals. The highest filled state itself is 76% La 5d, 7% Cl 3p, 5% La 4f and 13% in other orbitals. The d shell of La is wide enough to take in part of its neighbours' states, so its share can be too high. The f shell of La is empty in the free atom, so its share depends much on the projection. States within 0.3 eV of the conduction-band bottom: 60% Fe 3d, 23% La 5d, 11% La 4f, 2% Cl 3p and 4% in other orbitals. The lowest empty state itself is 62% Fe 3d, 21% La 5d, 12% La 4f, 1% Cl 3p and 4% in other orbitals. The analysis covers only La 5d, La 4f, Fe 3d and Cl 3p, so any other shell, such as the s of La and Fe, counts among the other orbitals, however large its part."]}, "run_times": {"this_property": ["Our DFT code, r²SCAN+rVV10 single point with density of states, 2 runs (36 atoms, 252-point k-mesh for the density of states, spin-polarised): 8.4 min (36 k-points) and 11 min (5×5×5 k-mesh) on 16 vCPUs (Intel Xeon)."]}}